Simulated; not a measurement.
{"reaction": "Al(CH3CH(CH3)O)(CH3)2 + cyclo[CH2SiH2CH2SiH2] → Al(CH2SiH2CH2SiH2CH3)(CH3CH(CH3)O)(CH3)", "site": "cyclo[CH2SiH2CH2SiH2] stands for a carbosilane ring of two Si. The surface is a low-k SiOCH.", "what": "Exchange, which opens the ring. It breaks Al–C and Si–C, and makes Al–C and Si–C.", "abbreviations": {"CH3CH(CH3)O": "isopropoxide"}, "about": "In area-selective deposition, unwanted growth often starts at a few sites or flaws of the surface that should stay bare. This is one first reaction at such a site, of a precursor, a fragment of one, an inhibitor, a co-reactant or a by-product. The second reactant is a small molecule that stands for one site of a surface, and its other groups only cap the bonds that would go on into the solid. It's free in the gas, so it lacks the solid's stiffness, crowding and neighbouring sites, and a cap that bends round and binds can set a value or a trend. Each molecule is taken as a monomer, though some dimerise, as many of Al's do. The entropies and rates are those of two free molecules, so they don't give a chance of sticking to a surface. The reaction was listed by rule, so the same pair may react faster in another way, and its molecules may never have been made. A complex may be held by a cap, and needn't be the lowest. Formulas show which atoms were joined at the start, and no multiple bonds.", "method": {"program": "PySCF 2.15.1, in Gaussian basis sets with density fitting. Elements beyond Kr have scalar-relativistic core potentials, and lighter ones no relativity.", "search": "The learned potential OrbMol-v2 searched each molecule's shapes, conformers and spins. It sought the path from random guesses with the bonds half made, and by drawing the free molecules together, and followed each saddle down on both sides. Isomers of one complex are taken to interconvert freely.", "structures": "The lowest few forms of each molecule and the lowest path's saddles were relaxed in ωB97X-D3(BJ), in def2-TZVP with def2-SVP on C and H. So were that path's intermediates, and the reactants' complex and the deepest one where the potential binds them by over 34 kJ/mol, in one whole spin. That functional also gave the harmonic vibrations (by finite differences), the dipoles, the Mayer bond orders and the Hirshfeld charges, whose free atoms are spherical, spin-restricted Hartree–Fock ones.", "energies": "Single points on those structures in def2-TZVPD, with no counterpoise correction. ωB97M-V is the main method, and each molecule has the spin that is lowest in it. Open shells are unrestricted, and so is a singlet saddle, pair's complex or molecule with a partly filled d shell, where ωB97X-D3(BJ) finds that lower. Those states were tested for stability only in that functional, from which the others start. The d⁰ molecules of Cr, Ru and Os were tested too, unless a doubt says otherwise, but are taken as open shells only where all four functionals prefer that by 8 kJ/mol or more, since exact exchange favours it. Other singlet molecules are restricted and untested. r²SCAN has no exact exchange, and usually puts barriers too low. Spin–orbit coupling is left out, but for the levels of free O, OH and halogen atoms, which are from separate first-order PBE0 runs in our DFT code.", "thermal_terms": "Ideal gases at 1 bar, of rigid rotors with unscaled harmonic vibrations, each in one conformer. The entropy of modes under about 100 cm⁻¹ is damped by Grimme's formula. All the methods share these terms.", "rates": "Transition-state theory from the free reactants over each saddle, with Eckart's tunnelling. That is in series with their meeting, as hard spheres 5 Å across, and with the products' parting, by detailed balance with such a meeting (or for a single product, with its falling apart at kT/h). They're forward rates, in the limit of high pressure, with any complex in a steady state. An error of 10 kJ/mol changes one eightfold at 300 °C. The shared entropies' error can be tenfold too, and isn't in the spread."}, "known_errors": ["Against measurements on small molecules, ωB97M-V missed three of our five marks. Its reaction enthalpies are off by 7 kJ/mol on average (8%) in 27 cases with no transition metal, which passed, and by 20 (24%) in 14 with one, which missed. Its 16 rates of abstraction are off threefold on average, which passed. Its 12 other rates are off twentyfold, and their changes between like cases by 106%, which missed. The worst are its only two of transition metals: Ti(NMe2)4 with NH3 is ten million times too slow, for no known reason, and Fe(CO)4 with H2, which changes spin, 20,000 times too fast. Its 20 activation energies are off by 7 kJ/mol (42%), which missed. In that order CCSD(T), which lacks that Ti case, is off by 6%, 16%, elevenfold, eightfold and 21%. Four more cases have no calculated rate. Nearly all the rates are of silanes and germanes, and none is of Mo, W, Ru, Rh or Ir, nor of an exchange between centres, a silylation, an addition to an oxo or a transfer of O.", "In 47 random cases with a rate, most of them small, a separate search from other random starts gave one over ten times higher in 1 (2%), by 300,000 times, and over ten times lower in 2.", "DFT refines only the potential's lowest saddle for a stage, unless that fails. ", "No site's model was checked against a measurement on a surface. So a small difference between two sites may be chance."], "molecules": {"Al(CH3CH(CH3)O)(CH3)2": {"spin": "singlet", "reacting_bonds": ["Al–C 1.95 Å, order 1.08"], "charges_e": ["Al +0.61"], "dipole_D": 0.99, "symmetry_number": 1}, "cyclo[CH2SiH2CH2SiH2]": {"spin": "singlet", "reacting_bonds": ["Si–C 1.89 Å, order 1.03"], "charges_e": ["Si +0.34"], "dipole_D": 0.4, "symmetry_number": 2}, "Al(CH2SiH2CH2SiH2CH3)(CH3CH(CH3)O)(CH3)": {"spin": "singlet", "reacting_bonds": ["Al–C 1.95 Å, order 0.99", "Si–C 1.86 Å, order 1.16"], "charges_e": ["Al +0.51", "Si +0.38"], "dipole_D": 1.66, "symmetry_number": 1}}, "the_parted_bond_in_the_product": "Al–C 3.89 Å, order 0.00", "reaction_enthalpy_at_298_K_kJ_mol": {"ωB97M-V": -116.4, "PW6B95-D3(BJ)": -113.9, "PBE0-D3(BJ)": -120.0, "r²SCAN-D4": -118.9, "range": "6.1 kJ/mol, 5% of their mean size", "signs": "agree"}, "of_which_zero_point_kJ_mol": 10.3, "reaction_entropy_at_298_K_J_mol_K": -195.0, "ωB97M-V_reaction_free_energy_at_1_bar_kJ_mol": {"100 °C": -43.6, "200 °C": -24.3, "300 °C": -5.1, "400 °C": 13.9}, "paths": [{"whole_spin": "singlet", "tries": 208, "path": "The lowest found. A lower one may exist.", "stages": [{"saddle_between": "the reactants' complex and the product, by descents on the potential, whose saddle is like this one", "imaginary_mode_cm-1": "307i", "enthalpy_over_the_free_reactants_at_298_K_kJ_mol": {"ωB97M-V": 90.3, "PW6B95-D3(BJ)": 80.6, "PBE0-D3(BJ)": 78.6, "r²SCAN-D4": 79.8, "range": "11.7 kJ/mol, 14% of their mean size", "signs": "agree"}, "of_which_zero_point_kJ_mol": 8.1, "entropy_at_298_K_J_mol_K": -213.4, "parting": ["Al–C 2.05 Å, order 0.64", "Si–C 2.26 Å, order 0.48"], "forming": ["Al–C 2.07 Å, order 0.62", "Si–C 2.29 Å, order 0.51"], "other_bonds_between_the_two": ["Al–H 2.15 Å, order 0.12", "Al–Si 2.56 Å, order 0.28"], "charge_on_the_first_reactants_atoms_e": 0.0, "structure_Å": "Al 0.00 0.00 0.00; C 0.44 0.14 1.89; H -0.47 0.10 2.52; H 1.09 -0.68 2.22; H 0.95 1.09 2.13; C 1.67 0.00 -1.19; H 2.16 0.52 -2.02; H 2.20 0.40 -0.29; H 1.89 -1.07 -1.29; C -3.32 -1.40 -0.21; H -3.32 -0.36 0.16; H -3.56 -1.39 -1.28; H -4.12 -1.94 0.32; C -1.96 -2.06 0.02; H -1.77 -2.09 1.11; C -1.93 -3.49 -0.50; H -0.95 -3.95 -0.32; H -2.71 -4.11 -0.02; H -2.11 -3.50 -1.59; O -0.93 -1.32 -0.61; C -1.89 0.82 -3.08; H -1.98 0.93 -4.17; H -2.45 -0.07 -2.75; Si -2.22 2.25 -1.95; H -1.86 3.56 -2.55; H -3.58 2.35 -1.36; C -0.95 1.72 -0.66; H -1.60 1.43 0.19; H -0.29 2.52 -0.31; Si -0.10 0.67 -2.47; H 0.58 1.93 -2.87; H 0.43 -0.47 -3.27"}], "lowest_complexes_found": [{"what": "the reactants' complex", "enthalpy_over_the_free_reactants_at_298_K_kJ_mol": {"ωB97M-V": -28.3, "PW6B95-D3(BJ)": -34.5, "PBE0-D3(BJ)": -29.6, "r²SCAN-D4": -28.7, "range": "6.2 kJ/mol, 20% of their mean size", "signs": "agree"}, "entropy_at_298_K_J_mol_K": -189.4, "parting": ["Al–C 1.95 Å, order 1.11", "Si–C 1.87 Å, order 1.07"], "forming": ["Al–C 3.68 Å, order 0.00", "Si–C 3.92 Å, order 0.00"], "other_bonds_between_the_two": ["Al–H 1.98 Å, order 0.18"], "charge_on_the_first_reactants_atoms_e": -0.1}]}], "rates": {"°C": [100, 200, 300, 400], "log10_rate_constant_cm3_per_molecule_and_s": {"ωB97M-V": [-30.2, -27.3, -25.4, -24.0], "PW6B95-D3(BJ)": [-28.8, -26.2, -24.5, -23.2], "PBE0-D3(BJ)": [-28.5, -26.0, -24.3, -23.1], "r²SCAN-D4": [-28.7, -26.1, -24.4, -23.2], "range": [1.7, 1.3, 1.1, 0.9]}, "ωB97M-V_log10_chance_per_collision": [-20.7, -17.8, -16.0, -14.6], "ωB97M-V_limited_at_300_°C_by": "a saddle", "ωB97M-V_tunnelling_factor_at_the_highest_saddle": [1.1, 1.0, 1.0, 1.0]}, "doubts": ["Some of these results are doubtful; see the notes after them."], "notes_on_the_results": {"doubts": ["In the product the new group has bent back and binds the metal again (Al–H 2.02 Å, order 0.18), which lowers its enthalpy and entropy. A surface may not allow that, unless it's by a neighbouring group of the site itself."]}, "run_times": ["search over shapes, conformers and spins, with the learned potential OrbMol-v2, 2 runs (12 to 20 atoms): 24 to 70 s each on 4 vCPUs (AMD EPYC).", "ωB97X-D3(BJ) relaxations and vibrations, and single points in four functionals, in PySCF (20 atoms): 726 s on 8 vCPUs (AMD EPYC).", "ωB97X-D3(BJ) relaxations and vibrations, and single points in four functionals, in PySCF (12 atoms): 348 s on 4 vCPUs (AMD EPYC).", "search over shapes, conformers and spins, with the learned potential OrbMol-v2 (32 atoms): 117 s on 16 vCPUs (Intel Xeon).", "ωB97X-D3(BJ) relaxations and vibrations, and single points in four functionals, in PySCF (32 atoms): 2,846 s on 16 vCPUs (AMD EPYC).", "search for a reaction's path, with the learned potential OrbMol-v2, 2 runs (32 atoms): 1,025 to 1,678 s each on 16 vCPUs (AMD EPYC, Intel Xeon).", "ωB97X-D3(BJ) saddle search and vibrations, and single points in four functionals, in PySCF (32 atoms): 3,382 s on 16 vCPUs (AMD EPYC).", "ωB97X-D3(BJ) relaxation of a complex, its vibrations, and single points in four functionals, in PySCF (32 atoms): 3,784 s on 16 vCPUs (AMD EPYC)."]}